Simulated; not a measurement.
{"formula": "Pd6ScO8", "space_group": "Fm-3m", "property": "magnetic ground state among collinear orders", "method": {"name": "r²SCAN", "program": "dft", "known_error": "On oxides and halides that come out as metals without a U in our tests, it told rightly whether a magnet has a net moment or is an antiferromagnet in 25 of 44, and gave moments to 32 of 38 that have no magnetic order. Its competing phases and elements may have used any of our builds. Put on one zero, their energies agreed within 0.13 meV per atom in nine of ten, but about one magnetic run in fifty ended in another state."}, "structure": {"cell": {"a": 9.475}, "sites": [["Pd", "24d", 0, 0.25, 0.25], ["Sc", "4a", 0, 0, 0], ["O", "32f", 0.1363, 0.1363, 0.1363]], "relaxed_in": "r²SCAN", "starting_structure": "a guess, made by putting other elements into another crystal's structure, and relaxing or resizing it with learned potentials"}, "values": {"magnetic_order": "none", "kind_of_order_is_decided_in_this_method": true, "net_moment_μB_per_formula_unit": 0.0}, "ground_state": {"method": "r²SCAN", "program": "dft", "energy_above_hull_meV_per_atom": 20}, "notes_on_the_results": {"notes": ["No lower state came from starting with parallel or opposed spins.", "The ground state's Fermi level lies about 0.2 eV below a gap of about 1.5 eV, with 1 hole between them for every 15 atoms."]}}